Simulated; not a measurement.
{"formula": "Ba2Nb2O7", "space_group": "Cmc2_1", "property": "band gap", "method": {"name": "HSE06, without phonons or spin–orbit coupling, but for the values that name the coupling", "program": "dft", "known_error": "In our tests on 35 oxides of early transition metals to which it gave over 4 eV, HSE06's gap was always wider than the measured one, mostly an edge of absorption, by 1.0 eV on average."}, "notes": ["Coordinates of k are in the reciprocal axes of the conventional cell."], "structure": {"cell": {"a": 4.018, "b": 27.274, "c": 6.018}, "sites": [["Ba", "4a", 0, 0.0514, 0], ["Ba", "4a", 0, 0.2008, 0.4281], ["Nb", "4a", 0, 0.3364, 0.4514], ["Nb", "4a", 0, 0.4389, 0.9934], ["O", "4a", 0, 0.0531, 0.5241], ["O", "4a", 0, 0.1528, 0.9835], ["O", "4a", 0, 0.2873, 0.6638], ["O", "4a", 0, 0.2968, 0.2121], ["O", "4a", 0, 0.3906, 0.7827], ["O", "4a", 0, 0.403, 0.2787], ["O", "4a", 0, 0.4942, 0.7898]], "relaxed_in": "r²SCAN", "starting_structure": "a guess, made by putting other elements into another crystal's structure, and relaxing or resizing it with learned potentials"}, "values": {"band_gap_eV": 4.26, "gap_type": "indirect", "valence_top_at": "zone-boundary point k = (0.5, 0.5, 0)", "conduction_bottom_at": "Γ", "least_direct_gap_eV": 4.58, "least_direct_gap_at": "Γ", "band_gap_with_spin_orbit_eV": 4.25}, "ground_state": {"method": "r²SCAN", "program": "dft", "energy_above_hull_meV_per_atom": 10, "band_gap_eV": 3.27, "magnetic_order": "none"}, "notes_on_the_results": {"notes": ["The gap with spin–orbit coupling is HSE06's, less the 0.01 eV that the coupling takes from the gap in r²SCAN on this structure."]}, "run_times": {"this_property": ["HSE06 single point (22 atoms, 36 k-points): 72 s on 16 vCPUs (AMD EPYC).", "r²SCAN+SOC single point with band energies (22 atoms, 40 k-points, with a search for the band edges): 8.3 min on 16 vCPUs (AMD EPYC).", "Together these used 2.5 vCPU-hours.", "Of these, the runs added for a study of the band edges with spin–orbit coupling used 2.2 vCPU-hours."]}}